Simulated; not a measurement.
{"formula": "La5Si3C", "space_group": "P6_3/mcm", "property": "Bader charges", "method": {"name": "r²SCAN, with Bader's analysis of the density", "program": "our DFT code", "known_error": "In our tests on over 100 crystals, our DFT code's and VASP's mean charges of an element differed by 0.01 e in the median, and by about 0.3 e at most, in perchlorates, where our DFT code's match a calculation with all the electrons."}, "notes": ["Sites are numbered by element in the order of the structure's list, and are given only where an element's atoms differ by 0.05 e or more.", "A Bader charge is not an oxidation state: in a salt it's usually smaller, and in an alloy it also counts how the atoms share the space.", "Our own script averages the atoms' charges, and gives any maximum of the density on a bond between two like atoms of a non-metal or metalloid to those atoms.", "Electrons between the atoms, as in an electride, count as an atom's unless the density has a maximum there."], "values": {"mean_charges_e": {"La": 1.44, "Si": -1.76, "C": -1.9}, "charges_of_unlike_sites_e": {"La1": 1.36, "La2": 1.49}, "mean_basin_volumes_Å3": {"La": 24.0, "Si": 35.1, "C": 18.5}}, "structure": {"cell": {"a": 8.953, "c": 7.014}, "sites": [["La", "4d", "1/3", "2/3", 0], ["La", "6g", 0.2211, 0, 0.25], ["Si", "6g", 0.5828, 0, 0.25], ["C", "2b", 0, 0, 0]], "relaxed_in": "r²SCAN", "starting_structure": "a guess, made by putting other elements into another crystal's structure, and relaxing or resizing it with learned potentials"}, "ground_state": {"method": "r²SCAN", "program": "our DFT code", "energy_above_hull_meV_per_atom": 101, "magnetic_order": "none"}, "run_times": {"this_property": ["Our DFT code, r²SCAN single point with Bader charges (18 atoms, 252 k-points): 27 s on 16 vCPUs (Intel Xeon)."]}}